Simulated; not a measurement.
{"material": "Pm-3m TmMg(110) on P6₃/mmc YCuO₂(10-10)", "family": "metals on semiconductors and insulators", "design": {"substrate": "YCuO2", "film": "TmMg", "fit": 1}, "method": "One abrupt interface between two stoichiometric slabs in vacuum, at 0 K, with the film strained to the substrate. Each crystal was relaxed beforehand in r²SCAN+rVV10 in VASP. The learned potential PET-MAD ranked its faces and endings, and with D3 chose the arrangement, and but for a ferromagnet set the film's thinning and inner displacements and each slab's far face, which DFT holds as they are. r²SCAN+rVV10 in our DFT code (PAW, 480 eV, dipole correction) relaxed up to 6 Å on each side of the interface, and the same atoms of each slab alone, for up to three pairs of endings. The values are those of the pair with the highest work of separation less what its two cuts cost in the potential. Band edges are those of the unstrained bulk crystals in HSE06, plus any spin–orbit shift from r²SCAN in VASP, lined up by the atoms' potentials in each slab's middle, and followed to the interface along any field there.", "check_against_measurements": {"summary": "The barriers were compared with published measurements on 249 pairs, whatever face was measured and with a pair's two barriers related by its measured gap, and were 0.45 eV off for electrons and 0.53 for holes (root mean square), with the largest misses on wide gaps. Their differences between two substrates under one metal beat predicting none, though for electrons only narrowly without the gaps of over 5 eV, but those between two metals on one substrate didn't: they were 0.44 eV off against 0.38, though 70% of those measured at 0.2 eV or more had the right sign. The works were compared with those of 62 pairs, mostly from liquid drops on ceramics or glass and then raised by 28% (the median by which the solid metals' calculated surface energies exceed their liquids' measured surface tensions), and were 0.76 J/m² too high on average, most of all on nitrides, SiC and diamond, and their differences were worse than predicting none (1.04 against 0.54 J/m²). The dipole is unchecked. Where two metals' barriers were calculated to differ by 0.65 eV or more, the measured difference was typically a third of that, so a ranking of metals is the calculation's, and may not hold in real contacts. The 25 electron barriers that were calculated at 0.6 eV or less, with 1.5 eV or more for holes, were 0.5 eV too low on average. About a fifth of the library was added after this comparison: most of its magnets, ordered alloys and semimetals, every crystal of over 24 atoms, and those with Pr, Nd or a noble gas. Eleven electron barriers with those metals, seven of them Cr's, were then 0.77 eV off, or 0.43 without Cr on BN, which was 2.2 eV too low. Three more were stopped unfinished.", "properties": {"electron barrier": {"bar": "missed, with an error in a change of substrate of 0.63 eV, against a bar of 0.40 and 1.31 for predicting no change", "least_change_taken_as_resolved": "0.65 eV"}, "hole barrier": {"bar": "missed, with an error in a change of substrate of 0.80 eV, against a bar of 0.40 and 1.71 for predicting no change", "least_change_taken_as_resolved": "0.8 eV"}}, "failed": {"a barrier's change between two metals on one substrate": "an error of 0.44 eV, against a bar of 0.40 and 0.38 for predicting no change", "work of separation": "an error in a change of 1.04 J/m², against a bar of 0.45 and 0.54 for predicting no change"}}, "warnings": ["The 4f electrons of Tm are held in the core, as for a trivalent atom.", "Nothing tests whether the two crystals would react, or whether this interface could be grown. Other faces, endings or oxygen contents can give very different values."], "caution": "Some of these results are doubtful; see the notes after them.", "substrate": {"formula": "YCuO2", "space_group": "P6_3/mmc", "lattice_lengths_A": [3.519, 3.519, 11.347], "face": "(10-10)", "cells_in_the_ending": 1, "outer_planes_before_relaxing": "CuO₂, Y₂ at 1.0 Å, CuO₂ at 2.0 Å", "hse06_gap_eV": 3.93, "spin_orbit_coupling_included": true, "bare_ionisation_energy_eV": 5.76, "bare_electron_affinity_eV": 1.83}, "film": {"formula": "TmMg", "space_group": "Pm-3m", "lattice_lengths_A": [3.736, 3.736, 3.736], "face": "(110)", "cells_in_the_ending": 1, "outer_planes_before_relaxing": "TmMg, TmMg at 2.6 Å", "bare_work_function_eV": 3.85}, "fit": "6 cells of TmMg(110) on 3 of YCuO₂(10-10), with [1-10] along [1-210], in 119.8 Å² and 204 atoms; the film is strained by +1.2% and −0.1% in the plane and −0.4% along its normal", "values": {"electron_barrier_eV": 1.33, "hole_barrier_eV": 2.6, "work_of_separation_J_per_m2": 1.99, "shortest_distance_across_A": 2.01, "interface_dipole_eV": 0.68}, "standard_errors": {}, "definitions": {"electron_barrier_eV": "The substrate's conduction edge less the Fermi level.", "hole_barrier_eV": "The Fermi level less the substrate's valence edge.", "work_of_separation_J_per_m2": "The energy to part the interface into two relaxed slabs, with the film still strained.", "shortest_distance_across_A": "The shortest distance between an atom of the substrate and one of the film.", "interface_dipole_eV": "How far joining raises the film's levels against the substrate's, from where a common vacuum level puts them."}, "search": ["the learned potential PET-MAD, with D3's dispersion, relaxed 32 placings, and has a work of separation of 1.94 J/m² for this one", "YCuO₂ ends, before relaxing and in one cell of its face, in CuO₂, Y₂ at 1.0 Å, CuO₂ at 2.0 Å", "TmMg ends, before relaxing and in one cell of its face, in TmMg, TmMg at 2.6 Å", "the potential has no spin, and was given Y in place of Tm"], "other_endings": [], "bonding": "shortest distance across 2.01 Å (Mg–O, the film's atom first); contacts within 1.17 times their covalent radii and 0.7 Å of both atoms' shortest: Mg–O 4.2 per nm² at 2.01–2.20 Å, Tm–O 8.3 per nm² at 2.08–2.51 Å, Tm–Cu 2.5 per nm² at 2.56–3.02 Å, Mg–Cu 0.8 per nm² at 2.71 Å", "structure": {"cell_A": [[10.557, 0.0, 0.0], [0.0, 11.347, 0.0], [0.0, 0.0, 43.2]], "symbols": "Cu O O Y Y Cu O O Cu O O Y Y Cu O O Cu O O Y Y Cu O O Cu O O Y Y Cu O O Cu O O Y Y Cu O O Cu O O Y Y Cu O O Cu O O Y Y Cu O O Cu O O Y Y Cu O O Cu O O Y Y Cu O O Cu O O Y Y Cu O O Cu O O Y Y Cu O O Cu O O Y Y Cu O O Cu O O Y Y Cu O O Cu O O Y Y Cu O O Cu O O Y Y Cu O O Cu O O Y Y Cu O O Cu O O Y Y Cu O O Cu O O Y Y Cu O O Tm Mg Tm Mg Tm Mg Tm Mg Tm Mg Tm Mg Tm Mg Tm Mg Tm Mg Tm Mg Tm Mg Tm Mg Tm Mg Tm Mg Tm Mg Tm Mg Tm Mg Tm Mg Tm Mg Tm Mg Tm Mg Tm Mg Tm Mg Tm Mg Tm Mg Tm Mg Tm Mg Tm Mg Tm Mg Tm Mg", "substrate_atoms": 144, "positions_from_the_learned_potential_A": [[0.0, 2.83, 6.66], [0.0, 1.03, 6.63], [10.55, 4.64, 6.63], [1.76, 0.18, 7.56], [1.76, 5.49, 7.56], [3.52, 8.51, 8.62], [3.52, 10.32, 8.53], [3.52, 6.7, 8.53], [1.76, 2.84, 9.58], [1.76, 1.03, 9.59], [1.76, 4.65, 9.59], [0.0, 11.31, 10.58], [10.56, 5.71, 10.58], [1.76, 8.51, 11.6], [1.76, 10.32, 11.6], [1.76, 6.7, 11.6], [0.0, 2.84, 12.61], [0.0, 1.02, 12.61], [0.0, 4.65, 12.61], [1.76, 0.0, 13.63], [1.76, 5.67, 13.63], [3.52, 8.51, 14.64], [3.52, 10.32, 14.64], [3.52, 6.7, 14.64], [1.76, 2.84, 15.66], [1.76, 1.02, 15.66], [1.76, 4.65, 15.66], [0.0, 0.0, 16.68], [0.0, 5.67, 16.68], [1.76, 8.51, 17.69], [1.76, 10.32, 17.69], [1.76, 6.7, 17.69], [0.01, 2.83, 18.73], [10.55, 1.02, 18.75], [0.01, 4.64, 18.74], [1.78, 11.34, 19.68], [1.78, 5.69, 19.71], [2.87, 8.54, 21.72], [3.52, 10.26, 20.69], [3.5, 6.77, 20.72], [1.74, 2.84, 22.02], [1.75, 0.97, 21.91], [1.76, 4.7, 21.97], [0.07, 11.12, 22.72], [10.46, 5.7, 22.75], [1.07, 8.27, 23.37], [2.71, 10.76, 24.65], [3.1, 6.29, 24.83], [3.52, 2.83, 6.66], [3.52, 1.03, 6.63], [3.51, 4.64, 6.63], [5.28, 0.18, 7.56], [5.27, 5.49, 7.56], [7.04, 8.51, 8.62], [7.04, 10.32, 8.53], [7.04, 6.7, 8.53], [5.28, 2.84, 9.58], [5.28, 1.03, 9.59], [5.28, 4.65, 9.59], [3.52, 11.31, 10.58], [3.52, 5.71, 10.58], [5.28, 8.51, 11.6], [5.28, 10.32, 11.6], [5.28, 6.7, 11.6], [3.52, 2.84, 12.61], [3.52, 1.02, 12.61], [3.52, 4.65, 12.61], [5.28, 0.0, 13.63], [5.28, 5.67, 13.63], [7.04, 8.51, 14.64], [7.04, 10.32, 14.64], [7.04, 6.7, 14.64], [5.28, 2.84, 15.66], [5.28, 1.02, 15.66], [5.28, 4.65, 15.66], [3.52, 0.0, 16.68], [3.52, 5.67, 16.68], [5.28, 8.51, 17.69], [5.28, 10.32, 17.69], [5.28, 6.7, 17.69], [3.53, 2.85, 18.73], [3.52, 1.04, 18.73], [3.52, 4.66, 18.75], [5.26, 11.32, 19.67], [5.25, 5.74, 19.7], [7.09, 8.53, 20.92], [7.02, 10.36, 20.79], [7.05, 6.7, 20.77], [5.26, 2.88, 21.89], [5.27, 1.04, 21.79], [5.28, 4.72, 21.86], [3.57, 11.21, 22.62], [3.55, 5.85, 22.67], [6.78, 8.65, 23.74], [5.28, 10.21, 23.88], [5.47, 7.02, 23.85], [7.04, 2.83, 6.66], [7.04, 1.03, 6.63], [7.03, 4.64, 6.63], [8.8, 0.18, 7.56], [8.79, 5.49, 7.56], [0.0, 8.51, 8.62], [0.0, 10.32, 8.53], [10.55, 6.7, 8.53], [8.8, 2.84, 9.58], [8.8, 1.03, 9.59], [8.8, 4.65, 9.59], [7.04, 11.31, 10.58], [7.04, 5.71, 10.58], [8.8, 8.51, 11.6], [8.8, 10.32, 11.6], [8.8, 6.7, 11.6], [7.04, 2.84, 12.61], [7.04, 1.02, 12.61], [7.04, 4.65, 12.61], [8.8, 0.0, 13.63], [8.8, 5.67, 13.63], [10.56, 8.51, 14.64], [10.56, 10.32, 14.64], [10.56, 6.7, 14.64], [8.8, 2.84, 15.66], [8.8, 1.02, 15.66], [8.8, 4.65, 15.66], [7.04, 0.0, 16.68], [7.04, 5.67, 16.68], [8.8, 8.51, 17.69], [8.8, 10.32, 17.69], [8.8, 6.7, 17.69], [7.02, 2.83, 18.73], [7.05, 1.02, 18.75], [7.01, 4.65, 18.75], [8.8, 11.34, 19.7], [8.79, 5.62, 19.68], [0.1, 8.47, 20.95], [0.02, 10.3, 20.68], [10.54, 6.63, 20.75], [8.86, 2.77, 22.03], [8.88, 0.91, 22.01], [8.78, 4.61, 21.82], [6.95, 0.03, 22.76], [7.04, 5.76, 22.77], [8.92, 8.58, 22.65], [10.03, 10.6, 24.81], [8.7, 6.07, 24.33], [3.75, 4.68, 36.43], [6.39, 6.57, 36.57], [6.39, 4.68, 33.9], [3.75, 6.57, 33.82], [3.75, 4.68, 31.17], [6.39, 6.57, 31.17], [6.39, 4.71, 28.44], [3.76, 6.7, 28.46], [3.75, 4.68, 26.03], [6.32, 6.74, 25.76], [9.03, 4.68, 36.43], [1.11, 6.57, 36.57], [1.11, 4.68, 33.9], [9.03, 6.57, 33.82], [9.03, 4.68, 31.17], [1.11, 6.57, 31.17], [1.1, 4.71, 28.5], [9.03, 6.67, 28.46], [8.98, 4.72, 25.94], [1.35, 6.7, 25.78], [3.75, 8.46, 36.43], [6.39, 10.36, 36.57], [6.39, 8.46, 33.9], [3.75, 10.35, 33.82], [3.75, 8.46, 31.17], [6.39, 10.35, 31.17], [6.43, 8.47, 28.45], [3.77, 10.21, 28.39], [3.83, 8.55, 24.68], [6.33, 10.32, 25.8], [9.03, 8.46, 36.43], [1.11, 10.36, 36.57], [1.11, 8.46, 33.9], [9.03, 10.35, 33.82], [9.03, 8.46, 31.17], [1.11, 10.35, 31.17], [1.09, 8.46, 28.54], [9.04, 10.27, 28.52], [9.22, 8.43, 25.3], [1.19, 10.23, 25.82], [3.75, 0.9, 36.43], [6.39, 2.79, 36.57], [6.39, 0.9, 33.9], [3.75, 2.79, 33.82], [3.75, 0.9, 31.17], [6.39, 2.79, 31.17], [6.39, 0.88, 28.45], [3.75, 2.78, 28.62], [3.62, 0.85, 25.97], [6.4, 2.71, 25.64], [9.03, 0.9, 36.43], [1.11, 2.79, 36.57], [1.11, 0.9, 33.9], [9.03, 2.79, 33.82], [9.03, 0.9, 31.17], [1.11, 2.79, 31.17], [1.11, 0.9, 28.54], [9.03, 2.78, 28.57], [9.11, 0.8, 25.97], [1.06, 2.89, 25.79]], "relaxed_positions_A": [[0.0, 2.83, 6.66], [0.0, 1.03, 6.63], [10.55, 4.64, 6.63], [1.76, 0.18, 7.56], [1.76, 5.49, 7.56], [3.52, 8.51, 8.62], [3.52, 10.32, 8.53], [3.52, 6.7, 8.53], [1.76, 2.84, 9.58], [1.76, 1.03, 9.59], [1.76, 4.65, 9.59], [0.0, 11.31, 10.58], [10.56, 5.71, 10.58], [1.76, 8.51, 11.6], [1.76, 10.32, 11.6], [1.76, 6.7, 11.6], [0.0, 2.84, 12.61], [0.0, 1.02, 12.61], [0.0, 4.65, 12.61], [1.76, 0.0, 13.63], [1.76, 5.67, 13.63], [3.52, 8.51, 14.64], [3.52, 10.32, 14.64], [3.52, 6.7, 14.64], [1.76, 2.84, 15.66], [1.76, 1.02, 15.66], [1.76, 4.65, 15.66], [0.0, 0.0, 16.68], [0.0, 5.67, 16.68], [1.76, 8.51, 17.69], [1.76, 10.32, 17.69], [1.76, 6.7, 17.69], [0.02, 2.83, 18.67], [10.56, 1.04, 18.71], [0.03, 4.63, 18.69], [1.78, 11.34, 19.71], [1.78, 5.7, 19.75], [2.85, 8.55, 21.74], [3.53, 10.28, 20.71], [3.52, 6.79, 20.73], [1.75, 2.84, 22.02], [1.74, 0.96, 21.86], [1.79, 4.71, 21.91], [0.06, 11.12, 22.7], [10.48, 5.66, 22.73], [1.06, 8.27, 23.44], [2.73, 10.72, 24.68], [3.12, 6.33, 24.83], [3.52, 2.83, 6.66], [3.52, 1.03, 6.63], [3.51, 4.64, 6.63], [5.28, 0.18, 7.56], [5.27, 5.49, 7.56], [7.04, 8.51, 8.62], [7.04, 10.32, 8.53], [7.04, 6.7, 8.53], [5.28, 2.84, 9.58], [5.28, 1.03, 9.59], [5.28, 4.65, 9.59], [3.52, 11.31, 10.58], [3.52, 5.71, 10.58], [5.28, 8.51, 11.6], [5.28, 10.32, 11.6], [5.28, 6.7, 11.6], [3.52, 2.84, 12.61], [3.52, 1.02, 12.61], [3.52, 4.65, 12.61], [5.28, 0.0, 13.63], [5.28, 5.67, 13.63], [7.04, 8.51, 14.64], [7.04, 10.32, 14.64], [7.04, 6.7, 14.64], [5.28, 2.84, 15.66], [5.28, 1.02, 15.66], [5.28, 4.65, 15.66], [3.52, 0.0, 16.68], [3.52, 5.67, 16.68], [5.28, 8.51, 17.69], [5.28, 10.32, 17.69], [5.28, 6.7, 17.69], [3.54, 2.85, 18.7], [3.53, 1.05, 18.7], [3.54, 4.66, 18.73], [5.26, 11.32, 19.7], [5.27, 5.75, 19.73], [7.14, 8.53, 20.95], [7.02, 10.36, 20.72], [7.08, 6.69, 20.74], [5.3, 2.88, 21.88], [5.3, 1.04, 21.76], [5.31, 4.72, 21.81], [3.58, 11.29, 22.66], [3.59, 5.82, 22.69], [6.76, 8.64, 23.7], [5.26, 10.13, 23.79], [5.44, 7.06, 23.78], [7.04, 2.83, 6.66], [7.04, 1.03, 6.63], [7.03, 4.64, 6.63], [8.8, 0.18, 7.56], [8.79, 5.49, 7.56], [0.0, 8.51, 8.62], [0.0, 10.32, 8.53], [10.55, 6.7, 8.53], [8.8, 2.84, 9.58], [8.8, 1.03, 9.59], [8.8, 4.65, 9.59], [7.04, 11.31, 10.58], [7.04, 5.71, 10.58], [8.8, 8.51, 11.6], [8.8, 10.32, 11.6], [8.8, 6.7, 11.6], [7.04, 2.84, 12.61], [7.04, 1.02, 12.61], [7.04, 4.65, 12.61], [8.8, 0.0, 13.63], [8.8, 5.67, 13.63], [10.56, 8.51, 14.64], [10.56, 10.32, 14.64], [10.56, 6.7, 14.64], [8.8, 2.84, 15.66], [8.8, 1.02, 15.66], [8.8, 4.65, 15.66], [7.04, 0.0, 16.68], [7.04, 5.67, 16.68], [8.8, 8.51, 17.69], [8.8, 10.32, 17.69], [8.8, 6.7, 17.69], [7.01, 2.83, 18.69], [7.04, 1.03, 18.71], [7.0, 4.64, 18.71], [8.81, 11.35, 19.72], [8.8, 5.6, 19.71], [0.19, 8.46, 21.15], [0.03, 10.31, 20.63], [10.54, 6.6, 20.71], [8.84, 2.75, 22.04], [8.87, 0.87, 21.94], [8.78, 4.6, 21.79], [6.96, -0.02, 22.73], [7.06, 5.78, 22.77], [8.93, 8.58, 22.68], [9.97, 10.56, 24.79], [8.77, 6.13, 24.28], [3.66, 4.7, 36.29], [6.3, 6.59, 36.42], [6.3, 4.7, 33.75], [3.67, 6.59, 33.68], [3.66, 4.7, 31.03], [6.3, 6.59, 31.03], [6.32, 4.69, 28.29], [3.69, 6.73, 28.35], [3.65, 4.67, 25.99], [6.19, 6.74, 25.74], [8.94, 4.7, 36.29], [1.02, 6.59, 36.42], [1.02, 4.7, 33.75], [8.94, 6.59, 33.68], [8.94, 4.7, 31.03], [1.02, 6.59, 31.03], [1.04, 4.7, 28.37], [8.95, 6.67, 28.35], [8.91, 4.75, 25.84], [1.36, 6.72, 25.78], [3.66, 8.48, 36.29], [6.3, 10.37, 36.42], [6.3, 8.48, 33.75], [3.67, 10.37, 33.68], [3.66, 8.48, 31.03], [6.3, 10.37, 31.03], [6.36, 8.51, 28.34], [3.69, 10.22, 28.33], [3.83, 8.56, 24.62], [6.24, 10.35, 25.74], [8.94, 8.48, 36.29], [1.02, 10.37, 36.42], [1.02, 8.48, 33.75], [8.94, 10.37, 33.68], [8.94, 8.48, 31.03], [1.02, 10.37, 31.03], [1.0, 8.45, 28.5], [8.96, 10.3, 28.42], [9.18, 8.41, 25.22], [1.16, 10.19, 25.82], [3.66, 0.91, 36.29], [6.3, 2.81, 36.42], [6.3, 0.91, 33.75], [3.67, 2.8, 33.68], [3.66, 0.91, 31.03], [6.3, 2.8, 31.03], [6.3, 0.92, 28.33], [3.69, 2.8, 28.53], [3.48, 0.9, 25.95], [6.3, 2.68, 25.46], [8.94, 0.91, 36.29], [1.02, 2.81, 36.42], [1.02, 0.91, 33.75], [8.94, 2.8, 33.68], [8.94, 0.91, 31.03], [1.02, 2.8, 31.03], [1.04, 0.96, 28.42], [8.94, 2.8, 28.43], [9.09, 0.78, 25.87], [0.96, 2.94, 25.57]], "largest_force_eV_per_A": 0.059}, "notes_on_the_results": {"known_limit": "The crystals have begun to react or mix, which the values include, where atoms have lost at least half of their shortest bonds to their own crystal and are bonded to the other: 1 Cu of YCuO₂ (from O to Mg), 3 O of YCuO₂ (from Cu to Mg), 1 Cu of YCuO₂ (from O to Tm) and 1 O of YCuO₂ (from Cu to Tm). Against measurements of liquid metals on crystals with a gap, this method's works of separation did worse than predicting no change. They are those of ideal, clean faces, and can be many times the measured ones, above all on diamond, SiC and nitrides. Where our DFT code holds a lanthanide's 4f shell in the core, it uses pslibrary's PAW files with an added f projector. That projector was set by agreement with VASP, so a repeat in VASP isn't wholly independent.", "warnings": ["The interface has rearranged, moving an atom of O in YCuO₂ by 1.8 Å. The work includes that, and another search could end elsewhere."]}, "run_times": ["structure search with the learned potential PET-MAD and D3 (204 atoms): 380 s on 16 vCPUs (AMD EPYC).", "r²SCAN+rVV10 potentials and edges of a bulk crystal in our DFT code (8 atoms): 6 s on 16 vCPUs (AMD EPYC).", "HSE06 band edges of a bulk crystal in our DFT code (8 atoms): 12 s on 16 vCPUs (AMD EPYC).", "r²SCAN+rVV10 relaxation of a slab in our DFT code, 3 runs (60 to 204 atoms): 78 to 1,384 s each on 16 vCPUs (AMD EPYC, Intel Xeon).", "r²SCAN+rVV10 single point of a slab in our DFT code (204 atoms): 516 s on 60 vCPUs (AMD EPYC).", "r²SCAN+rVV10 single point of a slab in our DFT code, 2 runs (60 to 144 atoms): 40 to 454 s each on 16 vCPUs (AMD EPYC)."]}